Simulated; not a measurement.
{"formula": "Ba3YSb3", "space_group": "C2/c", "property": "orbital make-up of the electronic states", "method": {"name": "r²SCAN+rVV10, with Löwdin's projections of the states", "program": "our DFT code", "known_error": "In our tests on 61 crystals, our DFT code and VASP agreed within 0.05 eV on a centre and 1 point on a share nine times in ten, but another choice of orbitals often changes a share by 10 to 60% of itself, and typically moves a centre by 0.1 eV, or by 0.3 for an early metal's d and 0.7 for a metal's p."}, "notes": ["Our DFT code projects the states on free atoms' orbitals, made orthogonal by Löwdin's method, and our own script averages over energy, so counts and shares are approximate.", "A shell's centre is the mean energy of the middle 80% of its filled states, over all its element's atoms, and its marks are the means around their 10% and 90% points. Its count includes its share of the bonds, so a formally empty shell has one too.", "Energies are from the valence-band top, and states are counted down to −17 eV. A shell may have gaps between its marks, so its centre is a mean and needn't be a level. Weight in a distant band can pull a mark far out, and the centre too.", "The shares of the highest filled and the lowest empty state are means over any states that are degenerate with them. Those within 0.3 eV can differ, since a flatter band nearby can outweigh that state.", "The rest of the states lies in shells that aren't named, such as most elements' outer s, or in no orbital, as between the atoms. Most metals' empty p shells aren't projected on, so their neighbours' counts and shares take in part of that weight.", "The empty d shell of Ba is projected on for the shares, and not for the counts.", "The d shells of Ba and Y are wide enough to take in part of the neighbours' states, so their weight in the filled states can be too high.", "These states are calculated without spin–orbit coupling, which would split Ba 5p and Sb 5p.", "The remaining notes are on the crystal's structure and ground state.", "Without spin–orbit coupling, a narrow gap in r²SCAN+rVV10 of a compound of Sb, Te, Hg or Tl can be too wide as well as too narrow."], "structure": {"cell": {"a": 10.601, "b": 13.646, "c": 8.612, "beta": 119.89}, "sites": [["Ba", "4a", 0, 0, 0], ["Ba", "8f", 0.1668, 0.2925, 0.1966], ["Y", "4e", 0, 0.5591, 0.25], ["Sb", "4e", 0, 0.7873, 0.25], ["Sb", "8f", 0.2017, 0.4312, 0.5707]], "relaxed_in": "r²SCAN+rVV10", "starting_structure": "a guess, made by putting other elements into another crystal's structure, and relaxing or resizing it with learned potentials"}, "values": {"filled_shells": {"Ba 5p": {"electrons_per_atom": 6.0, "centre_eV": -13.78, "lower_mark_eV": -14.0, "upper_mark_eV": -13.6}, "Y 4d": {"electrons_per_atom": 1.9, "centre_eV": null, "lower_mark_eV": null, "upper_mark_eV": -0.9}, "Sb 5s": {"electrons_per_atom": 1.7, "centre_eV": -8.37, "lower_mark_eV": -8.8, "upper_mark_eV": -7.9}, "Sb 5p": {"electrons_per_atom": 4.6, "centre_eV": -1.55, "lower_mark_eV": -2.6, "upper_mark_eV": -0.7}}, "shares_within_0.3_eV_of_the_valence_band_top_percent": {"Sb 5p": 76, "Ba 5d": 14, "Y 4d": 5, "Sb 5s": 1, "the rest": 4}, "shares_within_0.3_eV_of_the_conduction_band_bottom_percent": {"Ba 5d": 55, "Y 4d": 32, "Sb 5p": 5, "the rest": 7}, "shares_of_the_highest_filled_state_percent": {"Sb 5p": 87, "Ba 5d": 7, "Y 4d": 3, "the rest": 4}, "shares_of_the_lowest_empty_state_percent": {"Ba 5d": 65, "Y 4d": 22, "Sb 5p": 1, "the rest": 11}}, "ground_state": {"method": "r²SCAN+rVV10", "program": "our DFT code", "energy_above_hull_meV_per_atom": 0, "magnetic_order": "none"}, "notes_on_the_results": {"notes": ["Part of Y 4d lies far down, among the s bands, which pull its lower mark down to −7.4 eV, and can pull its centre too, which comes out at −2.09 eV, so neither is given as a value.", "The highest energy at which Ba 5p holds most of the states is −13.56 eV, and the next band begins 4.40 eV above that."]}, "run_times": {"this_property": ["Our DFT code, r²SCAN+rVV10 single point with density of states, 2 runs (14 atoms, 4×4×4 k-mesh, 8×8×8 k-mesh for the density of states): 69 to 74 s each on 16 vCPUs (AMD EPYC).", "Of these, the runs added for the analysis of the shells (methods run: r²SCAN+rVV10) used 20 vCPU-minutes.", "Of these, the runs added for the analysis of the band edges (methods run: r²SCAN+rVV10) used 18 vCPU-minutes.", "A calculation may also rest on runs that weren't added for it."]}}